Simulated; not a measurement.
{"formula": "Ra2YAg5S6", "space_group": "C2/m", "property": "Bader charges", "method": {"name": "r²SCAN, with Bader's analysis of the density", "program": "our DFT code", "known_error": "In our tests on over 100 crystals, our DFT code's and VASP's mean charges of an element differed by 0.01 e in the median, and by about 0.3 e at most, in perchlorates, where our DFT code's match a calculation with all the electrons."}, "notes": ["Sites are numbered by element in the order of the structure's list, and are given only where an element's atoms differ by 0.05 e or more.", "A Bader charge is not an oxidation state: in a salt it's usually smaller, and in an alloy it also counts how the atoms share the space.", "Our own script averages the atoms' charges, and gives any maximum of the density on a bond between two like atoms of a non-metal or metalloid to those atoms.", "The values leave out spin–orbit coupling.", "The remaining notes are on the crystal's structure and ground state.", "Nearly all the compounds of Ra from which the hull is built are copies of like elements' compounds, so a missing competing phase is likelier than usual.", "r²SCAN puts Cu's and Ag's filled d levels too high, so such a compound's gap is typically 0.6 to 1.1 eV too narrow, and can close."], "values": {"mean_charges_e": {"Ag": 0.33, "Ra": 1.52, "Y": 2.04, "S": -1.13}, "charges_of_unlike_sites_e": {"Ag1": 0.29, "Ag2": 0.32, "Ag3": 0.37, "S1": -1.34, "S2": -0.93, "S3": -1.12}, "mean_basin_volumes_Å3": {"Ag": 20.1, "Ra": 29.6, "Y": 14.9, "S": 26.9}}, "structure": {"cell": {"a": 14.142, "b": 4.248, "c": 11.213, "beta": 94.31}, "sites": [["Ag", "2a", 0, 0, 0], ["Ag", "4i", 0.0217, 0, 0.2519], ["Ag", "4i", 0.3615, 0, 0.0426], ["Ra", "4i", 0.252, 0, 0.7081], ["Y", "2d", 0, 0.5, 0.5], ["S", "4i", 0.1231, 0, 0.4532], ["S", "4i", 0.1584, 0, 0.0925], ["S", "4i", 0.419, 0, 0.2663]], "relaxed_in": "r²SCAN", "starting_structure": "a guess, made by putting other elements into another crystal's structure, with its cell estimated from like compounds, by learned potentials and a fit to DFT's volumes"}, "ground_state": {"method": "r²SCAN", "program": "our DFT code", "energy_above_hull_meV_per_atom": 0, "magnetic_order": "none"}, "run_times": {"this_property": ["Our DFT code, r²SCAN single point with Bader charges (14 atoms, 120 k-points): 56 s on 4 vCPUs (Intel Xeon)."]}}